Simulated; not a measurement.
{"series": "Core-level shifts of Li in zinc-blende GaAs", "what_changes": "its site, its partner and the charge", "about": "These values are gathered from the members' own records, and the series may have further members that aren't given here. A pair of members is compared in the methods that have both. The methods disagree on it if two put it in opposite orders, each by more than any stated margin, and it's otherwise too close to tell if one is within that margin. Signs are counted likewise. A percentage is null where the mean size is within the margin. Agreement between methods doesn't show that they're right.", "quantities": [{"quantity": "its Li 1s shift, against the line of Li_Ga(-2) in the same crystal, in eV", "methods_and_checks": ["Each is a ΔSCF shift in VASP, with a whole core hole, on r²SCAN's structure in a cell of 216 sites, and is positive for a higher binding energy. A small v is a vacancy. This method missed its lab check: r²SCAN's shifts of hosts' atoms were a mean 56% off those measured for the same bonds at surfaces, at interfaces and in films, mostly too large at charged defects and too small at neutral ones, and its shifts of guests were 89% off. That of Si–H in silicon had the wrong sign, and no metal's line was checked. With one k-point, atoms that should be alike beside a deep defect in silicon can differ in their places and shifts, and the most shifted of them is the one given. This host's narrow gap probably gives it the same error."], "members": [{"member": "Be_Ga–Li_i(0)", "note": "The Li has 1 Be at 2.41 Å, 3 Ga at 2.60 Å and 6 As at 2.68 to 2.89 Å. With the hole in the reference the far atoms feel only part of the charge that they do of a hole in the perfect crystal (70% in PBEsol). So some charge may have fallen towards that hole, or another final state may lie close by, and this shift is less sure.", "r²SCAN": 3.0, "HSE06": 3.07, "PBEsol": 2.69}, {"member": "C_As–Li_i(0)", "note": "The Li has 1 C at 2.21 Å, 3 As at 2.49 Å and 6 Ga at 2.62 to 2.95 Å. With the hole in the reference the far atoms feel only part of the charge that they do of a hole in the perfect crystal (70% in PBEsol). So some charge may have fallen towards that hole, or another final state may lie close by, and this shift is less sure.", "r²SCAN": 2.58, "HSE06": 2.63, "PBEsol": 2.33}, {"member": "Cu_Ga–Li_i(-1)", "note": "The Li has 1 Cu at 2.38 Å, 3 Ga at 2.64 Å and 6 As at 2.69 to 2.91 Å. With the hole in the reference the far atoms feel only part of the charge that they do of a hole in the perfect crystal (70% in PBEsol). So some charge may have fallen towards that hole, or another final state may lie close by, and this shift is less sure.", "r²SCAN": 2.41, "HSE06": 2.48, "PBEsol": 2.15}, {"member": "Ga_As–Li_i(-1)", "note": "The Li has 7 Ga at 2.43 to 2.94 Å and 3 As at 2.56 Å. With the hole in the reference the far atoms feel only part of the charge that they do of a hole in the perfect crystal (70% in PBEsol). So some charge may have fallen towards that hole, or another final state may lie close by, and this shift is less sure.", "r²SCAN": 2.16, "HSE06": 2.21, "PBEsol": 1.94}, {"member": "Li_i(+1)", "note": "The Li has 4 As at 2.50 Å and 6 Ga at 2.89 Å. With the hole in the reference the far atoms feel only part of the charge that they do of a hole in the perfect crystal (70% in PBEsol). So some charge may have fallen towards that hole, or another final state may lie close by, and this shift is less sure.", "r²SCAN": 3.06, "HSE06": 3.12, "PBEsol": 2.76}, {"member": "Mg_Ga–Li_i(0)", "note": "The Li has 4 As at 2.48 to 2.51 Å, 1 Mg at 2.89 Å and 5 Ga at 2.89 to 2.92 Å. With the hole in the reference the far atoms feel only part of the charge that they do of a hole in the perfect crystal (70% in PBEsol). So some charge may have fallen towards that hole, or another final state may lie close by, and this shift is less sure.", "r²SCAN": 2.7, "HSE06": 2.76, "PBEsol": 2.43}, {"member": "Si_As–Li_i(0)", "note": "The Li has 1 Si at 2.46 Å, 3 As at 2.52 Å and 6 Ga at 2.80 to 2.91 Å. With the hole in the reference the far atoms feel only part of the charge that they do of a hole in the perfect crystal (70% in PBEsol). So some charge may have fallen towards that hole, or another final state may lie close by, and this shift is less sure.", "r²SCAN": 2.62, "HSE06": 2.7, "PBEsol": 2.36}, {"member": "Zn_Ga–Li_i(0)", "note": "The Li has 4 As at 2.46 to 2.53 Å, 1 Zn at 2.79 Å and 5 Ga at 2.88 to 2.95 Å. With the hole in the reference the far atoms feel only part of the charge that they do of a hole in the perfect crystal (70% in PBEsol). So some charge may have fallen towards that hole, or another final state may lie close by, and this shift is less sure.", "r²SCAN": 2.71, "HSE06": 2.77, "PBEsol": 2.44}], "agreement": {"margin": 0.1, "all methods": {"on_each_member's_sign": {"agree": 8, "disagree": 0}, "on_each_pair's_order": {"agree": 22, "disagree": 0, "too_close_to_tell": 6}}, "HSE06 against r²SCAN": {"on_each_member's_sign": {"agree": 8, "disagree": 0}, "on_each_pair's_order": {"agree": 23, "disagree": 0, "too_close_to_tell": 5}, "mean_difference": 0.0625, "mean_absolute_difference_as_percent_of_the_mean_size": 2.4, "mean_absolute_difference_in_changes_between_members_as_percent_of_their_mean_size": 3.5}, "PBEsol against r²SCAN": {"on_each_member's_sign": {"agree": 8, "disagree": 0}, "on_each_pair's_order": {"agree": 22, "disagree": 0, "too_close_to_tell": 6}, "mean_difference": -0.268, "mean_absolute_difference_as_percent_of_the_mean_size": 10.1, "mean_absolute_difference_in_changes_between_members_as_percent_of_their_mean_size": 9.5}}}]}